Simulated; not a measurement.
{"formula": "Zr5Rh2Al4", "space_group": "Pbam", "property": "plasma frequency and Fermi velocity", "method": {"name": "r²SCAN", "program": "The DFT code and BoltzTraP2 26.3.1", "known_error": "In our tests on 28 metals, its plasma frequencies missed the measured ones by 13% in the median and were mostly too high, most of all in the magnets Fe and FeSn, at 1.7 and 2.6 times the measured."}, "notes": ["BoltzTraP2 interpolated the bands from 1620 irreducible k-points. The sums over the Fermi surface are at 300 K, without spin–orbit coupling. The plasma frequency is Drude's, unscreened. All electrons are taken to have one mean free path λ, which isn't calculated. Correlations that make electrons heavier are left out."], "structure": {"cell": {"a": 7.365, "b": 16.82, "c": 3.336}, "sites": [["Zr", "2a", 0, 0, 0], ["Zr", "4g", 0.1304, 0.4237, 0], ["Zr", "4g", 0.2443, 0.2194, 0], ["Rh", "4h", 0.035, 0.3076, 0.5], ["Al", "4h", 0.0723, 0.8501, 0.5], ["Al", "4h", 0.2092, 0.5703, 0.5]], "relaxed_in": "r²SCAN", "starting_structure": "a guess, made by putting other elements into another crystal's structure, and relaxing or resizing it with learned potentials"}, "values": {"plasma_frequency_eV": 2.62, "rms_fermi_velocity_1e5_m_per_s": 3.56, "resistivity_times_mean_free_path_1e-16_ohm_m2": 27.6, "lowest_plasma_frequency_eV": 1.33, "highest_plasma_frequency_eV": 3.81, "resistivity_times_mean_free_path_along_best_axis_1e-16_ohm_m2": 14.3, "resistivity_times_mean_free_path_along_worst_axis_1e-16_ohm_m2": 76.4}, "ground_state": {"method": "r²SCAN", "program": "dft", "energy_above_hull_meV_per_atom": 40, "magnetic_order": "none"}, "notes_on_the_results": {"notes": ["The plasma frequency is 3.81 eV along c, 2.08 along a and 1.33 along b, with a root mean square of 2.62. On their own k-mesh, these sums have 0.39 states per eV and atom at the Fermi level.", "The resistivity times λ is 14.3 × 10⁻¹⁶ Ω m² along c, 38.9 along a and 76.4 along b, with a harmonic mean of 27.6."]}, "run_times": {"this_property": ["r²SCAN single point with band energies, 10 runs (22 atoms, 120 k-points): from 19 s (bands at 45 k-points) to 1.7 min (bands at 810 k-points) on 16 vCPUs (AMD EPYC), summing to 10 min.", "BoltzTraP2, band interpolation and Boltzmann transport, 5 runs (22 atoms): from 2 s (12 bands, 45 irreducible k-points) to 15 s (13 bands, 1,620 irreducible k-points) on 4 vCPUs (AMD EPYC), summing to 28 s.", "Together these used 2.8 vCPU-hours."]}}